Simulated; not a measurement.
{"formula": "KLi6PtO6", "space_group": "R-3m", "property": "magnetic ground state among collinear orders", "method": {"name": "r²SCAN", "program": "dft", "known_error": "On oxides and halides that come out as metals without a U in our tests, it told rightly whether a magnet has a net moment or is an antiferromagnet in 25 of 44, and gave moments to 32 of 38 that have no magnetic order. Its competing phases and elements may have used any of our builds. Put on one zero, their energies agreed within 0.13 meV per atom in nine of ten, but about one magnetic run in fifty ended in another state."}, "notes": ["The moments are spins alone, and a site's is that within a sphere whose radius is about 0.4 of its atom's shortest bond.", "The values with spin–orbit coupling rest on a further run, with no atom moved and the spins started along c. All the others leave it out.", "Without a U, r²SCAN can turn an insulating oxide or halide with moments into a metal.", "The magnetic orders were compared without spin–orbit coupling, which is strong on Pt, and can change which is lowest.", "r²SCAN can give a metal moments that are too large, or that the real one lacks, and can choose the wrong order."], "caution": "Some of these results are doubtful; see the notes after them.", "values": {"magnetic_order": "ferromagnetic", "kind_of_order_is_decided_in_this_method": true, "net_moment_μB_per_formula_unit": 1.0, "magnetisation_T": 0.085, "site_moments_μB": {"Pt": 0.35, "O": 0.08}, "spin_polarisation_at_fermi_level_percent": -100, "whole_band_gap_of_the_insulating_spin_eV": 3.04, "with_spin_orbit": {"sizes_of_spin_moments_μB": {"Pt": 0.21}, "net_spin_moment_μB_per_formula_unit": 0.55}, "without_it_on_the_same_k_points": {"sizes_of_spin_moments_μB": {"Pt": 0.35}, "net_spin_moment_μB_per_formula_unit": 1.0}, "list_of_orders": [{"order": "parallel spins", "energy_meV_per_magnetic_atom": 0}, {"order": "spins opposed in 1/6 of the Pt–Pt pairs at 5.28 Å", "energy_meV_per_magnetic_atom": 7.8}, {"order": "spins opposed in 1/3 of the Pt–Pt pairs at 5.28 Å", "energy_meV_per_magnetic_atom": 19.6}, {"order": "spins opposed in half of the Pt–Pt pairs at 5.28 Å", "energy_meV_per_magnetic_atom": 25}]}, "structure": {"cell": {"a": 8.163, "c": 7.12}, "sites": [["K", "3a", 0, 0, 0], ["Li", "18g", 0.3391, 0, 0.5], ["Pt", "3b", 0, 0, 0.5], ["O", "18h", 0.1187, 0.8813, 0.6567]], "relaxed_in": "r²SCAN", "starting_structure": "a guess, made by putting other elements into another crystal's structure, and relaxing or resizing it with learned potentials"}, "ground_state": {"method": "r²SCAN", "program": "dft", "energy_above_hull_meV_per_atom": 0}, "notes_on_the_results": {"notes": ["By their coarse meshes of k-points, the list's energies can be several meV off.", "The polarisation is averaged over about 0.1 eV, and is negative since it favours the minority spin.", "This is the lowest state found from nine collinear starts. The list's distances and energies, per Pt, are from rougher runs with fewer k-points, on the structure relaxed from parallel spins. With the full k-points, and relaxed only where that promised a gain, the best other state of short period (spins opposed in 1/3 of the pairs at 5.28 Å) lies 19.5 meV per Pt higher. An order that turns over less often, as with two layers up and two down, or unevenly, as with one spin in four, lies closer to parallel spins, at +7.3 meV per Pt with the full k-points, but isn't counted as the best other state. The list leaves out further states, from +40 up.", "The Pt ions lie on a symmetry axis and, by a rough count from the net moment, may have their d level partly filled. Uniform strains that split it led to no clearly lower state, but no run started from a Jahn–Teller distortion that alternates from ion to ion. So r²SCAN could have missed a gap that needs such a distortion, or an order of the orbitals or charges.", "The ground state's Fermi level lies about 0.3 eV below a gap of about 2.6 eV, with 1 hole between them for every 14 atoms. It is a half-metal, with its gap in the majority spin.", "Spin–orbit coupling takes the ground state's density of states at the Fermi level from 0.36 to 0.19 per eV per atom."]}}